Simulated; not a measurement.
{"formula": "AgInW2O8", "space_group": "C2/c", "property": "lattice thermal conductivity", "of": {"temperature_K": 300}, "method": {"name": "the phonons' Boltzmann equation with three-phonon, four-phonon and isotope scattering, and wave-like tunnelling between branches, on forces from r²SCAN", "program": "The DFT code, phono3py 4.13 and FourPhonon 1.3, with our own scripts for the force constants", "known_error": "In our test of r²SCAN near 300 K on 44 crystals that are bonded in three dimensions, it lay typically 13% above single crystals' measured values and 50% above polycrystals', and one in ten was off by a factor of 2."}, "notes": ["The crystal is taken as perfectly ordered, and any mixing of its elements on one kind of site, as in a solid solution, would usually lower the conductivity, and greatly if their masses differ widely.", "The conductivity is a mean over directions, for the perfect lattice as it is at 0 K, whether or not that survives to this temperature.", "The force constants were fitted to the forces in 70 randomly displaced supercells, with Born charges found by perturbation theory with r²SCAN.", "The strongest bonds set the cubic forces' share, which says little of a loosely held atom.", "The carriers' medians are weighted by the heat that each mode carries, and that of the free path needn't be the product of the other two. These medians follow whichever modes still carry the heat, so more scattering can raise them.", "The carriers' speed along a direction is only its part that way, and the figures that name no direction are of the mean.", "Branches are counted from the lowest at each wavevector.", "The phonons' mesh has 270 wavevectors, and a listed mode's share of the heat is that of all its equivalent wavevectors together. The modes nearest Γ also stand for the longer waves that the mesh misses, so their shares, and those of the lowest frequencies, depend on the mesh.", "Tunnelling between branches is in the conductivity, and is left out of the shares of the heat and of the medians.", "Wavevectors q are in the reciprocal axes of the conventional cell.", "The values leave out spin–orbit coupling.", "The remaining notes are on the crystal's structure and ground state.", "r²SCAN puts Cu's and Ag's filled d levels too high, so such a compound's gap is typically 0.8 to 1.5 eV too narrow, and can close."], "structure": {"cell": {"a": 10.026, "b": 11.815, "c": 5.061, "beta": 90.82}, "sites": [["Ag", "4e", 0, 0.1438, 0.25], ["In", "4e", 0, 0.667, 0.25], ["W", "8f", 0.2455, 0.4113, 0.2579], ["O", "8f", 0.1208, 0.3241, 0.1016], ["O", "8f", 0.1352, 0.1914, 0.6336], ["O", "8f", 0.14, 0.4428, 0.5694], ["O", "8f", 0.1594, 0.0412, 0.0385]], "relaxed_in": "r²SCAN", "starting_structure": "a guess, made by putting other elements into another crystal's structure, and relaxing or resizing it with learned potentials"}, "values": {"conductivity_W_per_m_K": 3.8, "conductivity_by_axis_W_per_m_K": {"a": 3.2, "b": 2.4, "c": 5.7}, "isotopically_pure_conductivity_W_per_m_K": 3.8, "conductivity_in_100_nm_grains_W_per_m_K": 2.8, "conductivity_by_axis_within_one_100_nm_grain_W_per_m_K": {"a": 2.6, "b": 1.8, "c": 4.2}, "frequency_below_which_heat_is_carried_in_100_nm_grains_cm-1": {"50%": 61, "90%": 303}, "percent_of_heat_by_the_lowest_three_branches_in_100_nm_grains": 53, "lattice_thermal_diffusivity_mm2_per_s": 1.5, "isochoric_heat_capacity_MJ_per_m3_K": 2.51, "heat_carriers": {"median_free_path_nm": 27, "median_speed_km_per_s": 2.3, "median_lifetime_ps": 10, "percent_of_heat_capacity_that_carries_half_the_heat": 1.0}, "heat_carriers_along_the_best_direction": {"median_speed_km_per_s": 2.0, "median_lifetime_ps": 11, "percent_of_heat_capacity_that_carries_half_the_heat": 0.64}, "heat_carriers_along_the_worst_direction": {"median_speed_km_per_s": 1.6, "median_lifetime_ps": 12, "percent_of_heat_capacity_that_carries_half_the_heat": 0.31}, "frequency_below_which_heat_is_carried_cm-1": {"50%": 50, "90%": 237}, "percent_of_heat_by_frequency_cm-1": {"0 to 50": 47, "50 to 100": 33, "100 to 150": 6, "150 to 200": 3, "200 to 250": 2, "250 to 300": 2, "300 to 350": 1, "350 to 400": 1, "400 to 450": 0, "over 450": 5}, "percent_of_heat_by_branch": {"1": 19, "2": 24, "3": 20, "4": 5, "5": 3, "6": 2, "7 to 72": 26}, "modes_that_carry_the_most_heat": [{"branch": 3, "at": "q = (0, 0, 1/9)", "equivalent_wavevectors": 2, "frequency_cm-1": 39, "speed_km_per_s": 5.2, "lifetime_ps": 42, "percent_of_heat": 5.8}, {"branch": 2, "at": "q = (0, 0, 1/9)", "equivalent_wavevectors": 2, "frequency_cm-1": 20, "speed_km_per_s": 2.8, "lifetime_ps": 67, "percent_of_heat": 2.6}, {"branch": 2, "at": "q = (1/5, 1/3, 0)", "equivalent_wavevectors": 4, "frequency_cm-1": 29, "speed_km_per_s": 2.8, "lifetime_ps": 29, "percent_of_heat": 2.4}, {"branch": 3, "at": "q = (0, 1/3, 0)", "equivalent_wavevectors": 2, "frequency_cm-1": 42, "speed_km_per_s": 4.2, "lifetime_ps": 18, "percent_of_heat": 2.3}, {"branch": 3, "at": "q = (0, 1/3, 1/9)", "equivalent_wavevectors": 4, "frequency_cm-1": 57, "speed_km_per_s": 4.2, "lifetime_ps": 12, "percent_of_heat": 2.2}, {"branch": 3, "at": "q = (1/5, 0, 0)", "equivalent_wavevectors": 2, "frequency_cm-1": 31, "speed_km_per_s": 4.4, "lifetime_ps": 22, "percent_of_heat": 1.9}, {"branch": 2, "at": "q = (0, 1/3, 1/9)", "equivalent_wavevectors": 4, "frequency_cm-1": 30, "speed_km_per_s": 2.6, "lifetime_ps": 22, "percent_of_heat": 1.6}, {"branch": 1, "at": "q = (0, 0, 1/9)", "equivalent_wavevectors": 2, "frequency_cm-1": 19, "speed_km_per_s": 2.7, "lifetime_ps": 42, "percent_of_heat": 1.6}], "heat_capacity_weighted_anharmonic_linewidth_percent_of_frequency": 2.0, "cubic_forces_at_classical_thermal_displacements_percent_of_harmonic": 14, "four_phonon_percent_of_heat_carrying_phonons_scattering": 8, "tunnelling_percent_of_conductivity": 10}, "ground_state": {"method": "r²SCAN", "program": "dft", "energy_above_hull_meV_per_atom": 0, "magnetic_order": "none"}, "notes_on_the_results": {"notes": ["The conductivity would be 8% higher without four-phonon scattering, and unchanged in the relaxation-time approximation.", "Our own correction for the longest sound waves, which phono3py's mesh samples poorly, gives 13% of the conductivity.", "The grains' walls are taken to scatter every phonon. The conductivity in grains includes 0.38 W/(m K) of tunnelling, which was calculated again with the walls' scattering added to the modes' widths. The values by axis within one grain include tunnelling.", "Tunnelling isn't calculated again for the mean values without four-phonon scattering and with one isotope of each element, but is held at 0.38 W/(m K).", "By the fitted force constants, the lowest optical mode at Γ is 54 cm⁻¹, with 51% of its kinetic energy on Ag, 28% on W and 14% on In; and the lowest mode of the waves that double the cell, at q = (1/2, 1/2, 0), is 37 cm⁻¹, with 47% of its kinetic energy on W, 22% on Ag, 16% on In and 15% on O. Under 40 cm⁻¹ the fit can be off by tens of cm⁻¹, and can hide a weak instability. A mode can be low because its atoms are heavy, so these shares needn't show which atom is held most loosely.", "A separate calculation of its harmonic spectrum, by frozen waves, found no imaginary mode at its own wavevectors."]}, "run_times": {"this_property": ["Drawing of randomly displaced supercells: 2 s on 4 vCPUs (AMD EPYC).", "r²SCAN single point, 72 runs: from 8 s (72 atoms, 4 k-points) to 71 s (120 atoms, 2×2×2 k-mesh) on 16 vCPUs, summing to 29 min.", "r²SCAN single point, 2 runs (96 atoms, 2 k-points): 41 to 43 s each on 4 vCPUs (Intel Xeon).", "r²SCAN DFPT permittivity and Born charges with their ground state (24 atoms, 54 k-points, further k-points of its own for the field's response): 57 s on 16 vCPUs (Intel Xeon).", "phono3py and FourPhonon, phonon Boltzmann transport with three-phonon scattering and randomly sampled four-phonon processes, after a fit of force constants to given forces (24 atoms, 270 three-phonon q-points): 12 min on 16 vCPUs (AMD EPYC).", "Together these used 11 vCPU-hours."]}}